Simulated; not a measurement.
{"formula": "Sb2OTe2", "space_group": "C2/m", "property": "orbital make-up of the electronic states", "method": {"name": "r²SCAN+rVV10, with Löwdin's projections of the states", "program": "our DFT code", "known_error": "In our tests on 61 crystals, our DFT code and VASP agreed within 0.05 eV on a centre and 1 point on a share nine times in ten, but another choice of orbitals often changes a share by 10 to 60% of itself, and typically moves a centre by 0.1 eV, or by 0.3 for an early metal's d and 0.7 for a metal's p."}, "notes": ["Our DFT code projects the states on free atoms' orbitals, made orthogonal by Löwdin's method, and our own script averages over energy, so counts and shares are approximate.", "A shell's centre is the mean energy of the middle 80% of its filled states, over all its element's atoms, and its marks are the means around their 10% and 90% points. Its count includes its share of the bonds, so a formally empty shell has one too.", "What a shell has below the lowest energy that is counted, as in the 2s bands of N, O and F, is left out, so its count can be short.", "Energies are from the valence-band top, and states are counted down to −12 eV, or −17 for Sb 5s and Te 5s. A shell may have gaps between its marks, so its centre is a mean and needn't be a level. Weight in a distant band can pull a mark far out, and the centre too.", "The shares of the highest filled and the lowest empty state are means over any states that are degenerate with them. Those within 0.3 eV can differ, since a flatter band nearby can outweigh that state.", "The rest of the states lies in shells that aren't named, such as most elements' outer s, or in no orbital, as between the atoms.", "These states are calculated without spin–orbit coupling, which would split Sb 5p and Te 5p, and could mix or swap the make-up of the band edges.", "The remaining notes are on the crystal's structure and ground state.", "The ground state's two gaps alone don't show whether spin–orbit coupling has inverted the bands.", "Without spin–orbit coupling, a narrow gap in r²SCAN+rVV10 of a compound of Sb, Te, Hg or Tl can be too wide as well as too narrow."], "structure": {"cell": {"a": 12.039, "b": 4.227, "c": 11.207, "beta": 103.61}, "sites": [["Sb", "4i", 0.1138, 0, 0.3781], ["Sb", "4i", 0.2087, 0, 0.8801], ["O", "4i", 0.2591, 0, 0.0641], ["Te", "4i", 0.351, 0, 0.4078], ["Te", "4i", 0.4268, 0, 0.8213]], "relaxed_in": "r²SCAN+rVV10", "starting_structure": "a guess, made by putting other elements into another crystal's structure, and relaxing or resizing it with learned potentials"}, "values": {"filled_shells": {"Sb 5s": {"electrons_per_atom": 1.8, "centre_eV": -8.37, "lower_mark_eV": -11.9, "upper_mark_eV": -1.8}, "Sb 5p": {"electrons_per_atom": 2.3, "centre_eV": -3.74, "lower_mark_eV": -8.0, "upper_mark_eV": -1.6}, "O 2p": {"electrons_per_atom": 5.0, "centre_eV": -4.47, "lower_mark_eV": -8.4, "upper_mark_eV": -2.2}, "Te 5s": {"electrons_per_atom": 1.9, "centre_eV": -10.89, "lower_mark_eV": -12.4, "upper_mark_eV": -6.8}, "Te 5p": {"electrons_per_atom": 4.3, "centre_eV": -2.3, "lower_mark_eV": -5.4, "upper_mark_eV": -0.6}}, "shares_within_0.3_eV_of_the_valence_band_top_percent": {"Te 5p": 79, "Sb 5s": 11, "Sb 5p": 6, "O 2p": 2, "the rest": 2}, "shares_within_0.3_eV_of_the_conduction_band_bottom_percent": {"Sb 5p": 61, "Te 5p": 21, "Te 5s": 8, "Sb 5s": 5, "O 2p": 2, "the rest": 3}, "shares_of_the_highest_filled_state_percent": {"Te 5p": 85, "Sb 5s": 10, "Sb 5p": 3, "O 2p": 1, "the rest": 2}, "shares_of_the_lowest_empty_state_percent": {"Sb 5p": 56, "Te 5p": 25, "Te 5s": 8, "Sb 5s": 8, "the rest": 3}}, "ground_state": {"method": "r²SCAN+rVV10", "program": "our DFT code", "energy_above_hull_meV_per_atom": 50, "magnetic_order": "none"}, "run_times": {"this_property": ["Our DFT code, r²SCAN+rVV10 single point with density of states (10 atoms, 192 k-points, 980-point k-mesh for the density of states): 47 s on 16 vCPUs (AMD EPYC)."]}}